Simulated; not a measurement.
{"property": "how strain changes a point defect's energies", "host": "3C-SiC", "formula": "SiC", "defect": "Ir on a site of Si", "symbol": "Ir_Si", "method": "Plane-wave PAW DFT, in a supercell of 256 sites with one k-point away from Γ, Gaussian smearing of 0.01 eV and no symmetry, at 0 K and without vibrations, dispersion or spin–orbit coupling. Each charge starts from its own lowest site, structure and spin, which a search of many sites, rebonded shapes and random moves had found in r²SCAN and HSE06, without strain. HSE06 relaxed the atoms to 0.005 eV/Å without strain, and to 0.01 at each strain of the series. DD-r²SCAN and r²SCAN each moved the atoms again, without strain. Each method has its own lattice and elastic constants, and its cutoff's middle is 390 eV in HSE06, 570 eV in DD-r²SCAN and 570 eV in r²SCAN. DD-r²SCAN is a dielectric-dependent global hybrid on r²SCAN, whose 15.3% of exact exchange is the inverse of r²SCAN's optical permittivity. G₀W₀ gives only the slope of the host's gap, on r²SCAN's orbitals and lattice and among 6×6×6 k-points. Each relaxed cell was searched for lower electronic states, with an open shell's net spin held. A strained one starts from the unstrained structure and magnetic order, so another form may come lower under strain. Dipoles come from the stress less the perfect supercell's, averaged over the defect's own symmetry. Charged formation energies have Kumagai and Oba's correction, with r²SCAN's static permittivity and its slope in the strain. Their dipoles take the band edge's own slope, in place of the program's estimated offset.", "known_error": "Against measurements, and as a share of their mean size, HSE06 missed the volumes of 12 dopants in Si, Ge, GaAs and diamond by 20% on average, the pressure shifts of 16 levels in Si, Ge, GaAs and InP by 19%, and the traceless dipoles of 6 defects in Si and diamond by 26%, with every clear sign right. Most of those levels' shifts are largely the band's own. No other host was checked, and so no oxide or nitride.", "definitions": "Strain and stress are positive in tension. The conventional cell's a lies along x and its b in the plane of x and y, and tensors are listed as xx, yy, zz, yz, xz and xy. The elastic dipole is minus the formation energy's slope in the strain, with the atoms' chemical potentials fixed. The relaxation volume is that energy's slope in the pressure, where 1 Å³ is 6.24 meV/GPa. It's the crystal's change of volume at a fixed number of sites. An atom's listed neighbours are only its nearest, and may leave out bonds that are over about a tenth longer. A charged defect's values depend on where its electrons go, and have the Fermi level tied to the valence band's top unless they name the conduction band. Where a strain splits either edge, dipoles and slopes take its mean, while the series takes the highest valence state and the lowest conduction one. Under biaxial strain the crystal is a film on the named plane with a free face, and under uniaxial stress a bar along the named direction with free sides, both by linear elasticity. Slopes are for the printed orientation under each equivalent plane or direction. The series takes at each sign the one that lowers the energy most, as if the defect could turn. Each charge is oriented and turned by itself, so the difference of two charges' printed slopes needn't be a level's.", "notes": [], "host_crystal": {"space_group": "F-43m", "a_b_c_Å": {"HSE06": [4.349, 4.349, 4.349], "DD-r²SCAN": [4.344, 4.344, 4.344], "r²SCAN": [4.357, 4.357, 4.357]}, "volume_per_atom_Å3": {"HSE06": 10.28, "DD-r²SCAN": 10.25, "r²SCAN": 10.34}, "bulk_modulus_GPa": {"HSE06": 232, "DD-r²SCAN": 235, "r²SCAN": 226}, "elastic_constants_in_HSE06_GPa": {"C11": 416, "C12": 140, "C44": 259}, "band_gap_eV": {"HSE06": 2.22, "DD-r²SCAN": 2.6, "r²SCAN": 1.72}, "gap_under_pressure_meV_per_GPa": {"HSE06": -2.6, "DD-r²SCAN": -1.9, "r²SCAN": -2.8, "G₀W₀": -0.7}, "dipole_to_add_per_unit_charge_for_the_conduction_band_in_HSE06_eV": [-0.6, -0.6, -0.6, 0.0, 0.0, 0.0]}, "states": [{"charge": 1, "net_spin_μB": 0, "structure_in_HSE06": {"point_group_within_0.04_Å": "-43m", "in_words": "One Ir has 4 C at 1.97 Å, and lies on a site of Si, which in the perfect crystal has 4 neighbours at a mean 1.88 Å.", "nearest_atoms_Å": ["Ir 0.00 0.00 0.00", "C -1.14 1.14 -1.14", "C -1.14 -1.14 1.14", "C 1.14 1.14 1.14", "C 1.14 -1.14 -1.14"]}, "Bader_charges_and_volumes_in_HSE06": "Ir +0.64 e and 15.3 Å³; the perfect host's C -2.86 e and 16.3 Å³; the perfect host's Si +2.86 e and 4.3 Å³", "elastic_dipole_eV": {"HSE06": [7.6, 7.6, 7.6, 0.0, 0.0, 0.0], "DD-r²SCAN": [7.9, 7.9, 7.9, 0.0, 0.0, 0.0], "r²SCAN": [7.9, 7.9, 7.9, 0.0, 0.0, 0.0]}, "relaxation_volume_Å3": {"HSE06": 5.3, "DD-r²SCAN": 5.4, "r²SCAN": 5.6}, "relaxation_volume_with_the_Fermi_level_at_the_conduction_band_Å3": {"HSE06": 4.8, "DD-r²SCAN": 5.1, "r²SCAN": 5.1}, "slopes_of_the_formation_energy": {"meV_per_%_of_biaxial_strain": {"(0 0 1), (0 1 0), (1 0 0)": {"HSE06": -101, "DD-r²SCAN": -106, "r²SCAN": -106}}, "meV_per_%_of_strain_under_uniaxial_stress": {"[1 1 0], [1 -1 0], [1 0 -1], [0 1 1], [0 1 -1], [1 0 1]": {"HSE06": -53, "DD-r²SCAN": -56, "r²SCAN": -56}}}}, {"charge": 0, "net_spin_μB": 1, "structure_in_HSE06": {"point_group_within_0.04_Å": "-42m", "in_words": "One Ir has 4 C at 2.00 Å, and lies on a site of Si, which in the perfect crystal has 4 neighbours at a mean 1.88 Å. The largest moments, in μB, are 0.38 on Ir.", "nearest_atoms_Å": ["Ir 0.00 0.00 0.00", "C 1.13 1.13 1.19", "C 1.13 -1.13 -1.19", "C -1.13 1.13 -1.19", "C -1.13 -1.13 1.19"]}, "Bader_charges_and_volumes_in_HSE06": "Ir +0.54 e and 15.8 Å³", "elastic_dipole_eV": {"HSE06": [6.8, 6.8, 11.6, 0.0, 0.0, 0.0], "DD-r²SCAN": [7.1, 7.1, 12.1, 0.0, 0.0, 0.0], "r²SCAN": [7.1, 7.1, 11.3, 0.0, 0.0, 0.0]}, "relaxation_volume_Å3": {"HSE06": 5.8, "DD-r²SCAN": 6.0, "r²SCAN": 6.0}, "slopes_of_the_formation_energy": {"meV_per_%_of_biaxial_strain": {"(0 0 1)": {"HSE06": -58, "DD-r²SCAN": -63, "r²SCAN": -68}, "(0 1 0), (1 0 0)": {"HSE06": -138, "DD-r²SCAN": -146, "r²SCAN": -138}}, "meV_per_%_of_strain_under_uniaxial_stress": {"[1 1 0], [1 -1 0]": {"HSE06": -31, "DD-r²SCAN": -33, "r²SCAN": -36}, "[1 0 -1], [0 1 1], [0 1 -1], [1 0 1]": {"HSE06": -73, "DD-r²SCAN": -78, "r²SCAN": -73}}}}], "levels": [{"transition": "(+1/0)", "above_the_valence_band_eV": {"HSE06": 1.86, "DD-r²SCAN": 2.03, "r²SCAN": 1.53}, "growth_of_its_distance_from_the_valence_band_meV_per_GPa": {"HSE06": 3, "DD-r²SCAN": 4, "r²SCAN": 3}, "growth_of_its_distance_from_the_conduction_band_meV_per_GPa": {"HSE06": -6, "DD-r²SCAN": -6, "r²SCAN": -6}}], "agreement_of_the_methods": "Each of the defect's volumes and slopes has 3 methods. Of the 10 that aren't close to zero, they agree on every sign, and their range is a median 5% of the largest size.", "series_in_HSE06": {"hydrostatic_pressure": {"volume_change_%": [-1.5, 0.0, 1.5], "pressure_GPa": [3.59, 0.0, -3.38], "band_gap_eV": [2.214, 2.224, 2.232], "charge_+1": {"change_in_formation_energy_meV": [118, 0, -112], "the_same_at_the_conduction_band_meV": [108, 0, -103], "mean_distance_from_Ir_to_its_4_nearest_C_Å": [1.961, 1.968, 1.975]}, "charge_0": {"change_in_formation_energy_meV": [129, 0, -123], "mean_distance_from_Ir_to_its_4_nearest_C_Å": [1.991, 1.998, 2.006]}, "(+1/0)_above_the_valence_band_eV": [1.869, 1.857, 1.846]}, "biaxial_strain_on_(0 0 1)_unless_another_is_named": {"strain_%": [-2.0, -1.0, 0.0, 1.0, 2.0], "stress_GPa": [-9.89, -4.78, 0.0, 4.47, 8.65], "volume_change_per_unit_strain": 1.33, "band_gap_eV": [2.02, 2.123, 2.224, 2.052, 1.89], "rise_of_the_valence_top_beyond_its_mean_slope_meV": [89, 42, 0, 77, 153], "what_spin–orbit_coupling_would_add_to_that_rise_meV": [-1, -1, 0, -5, -6], "charge_+1": {"change_in_formation_energy_meV": [290, 143, 0, -24, -49], "the_same_at_the_conduction_band_meV": [86, 42, 0, -196, -383], "mean_distance_from_Ir_to_its_4_nearest_C_Å": [1.957, 1.962, 1.968, 1.974, 1.98]}, "charge_0": {"plane": ["(0 0 1)", "(0 0 1)", null, "(0 1 0)", "(0 1 0)"], "change_in_formation_energy_meV": [107, 56, 0, -138, -276], "mean_distance_from_Ir_to_its_4_nearest_C_Å": [1.986, 1.992, 1.998, 2.005, 2.012]}, "(+1/0)_above_the_valence_band_eV": [1.675, 1.77, 1.857, 1.743, 1.63]}, "uniaxial_stress_along_[1 1 0]_unless_another_is_named": {"strain_%": [-1.0, 0.0, 1.0], "stress_GPa": [-5.02, 0.0, 4.76], "volume_change_per_unit_strain": 0.7, "band_gap_eV": [2.122, 2.224, 2.128], "rise_of_the_valence_top_beyond_its_mean_slope_meV": [70, 0, 40], "what_spin–orbit_coupling_would_add_to_that_rise_meV": [-6, 0, -4], "charge_+1": {"change_in_formation_energy_meV": [122, 0, -14], "the_same_at_the_conduction_band_meV": [21, 0, -110], "mean_distance_from_Ir_to_its_4_nearest_C_Å": [1.965, 1.968, 1.971]}, "charge_0": {"direction": ["[1 1 0]", null, "[1 0 -1]"], "change_in_formation_energy_meV": [28, 0, -84], "mean_distance_from_Ir_to_its_4_nearest_C_Å": [1.995, 1.998, 2.003]}, "(+1/0)_above_the_valence_band_eV": [1.763, 1.857, 1.787]}}, "run_times": ["HSE06 relaxation and search for lower states of the perfect supercell, in the DFT code (256 atoms): 32 s on one H200.", "HSE06 relaxation and search for lower states, in the DFT code, 2 runs (256 atoms): 36 to 39 s each on one H100.", "HSE06 relaxations and searches for lower states under strain of the perfect supercell, in the DFT code, 3 runs (256 atoms): 46 to 72 s each on one H200.", "HSE06 relaxations and searches for lower states under strain of the perfect supercell, in the DFT code, 2 runs (256 atoms): 42 to 48 s each on one H100.", "HSE06 relaxations and searches for lower states under strain, in the DFT code, 2 runs (256 atoms): 196 to 218 s each on one H100.", "DD-r²SCAN relaxation and search for lower states of the perfect supercell, in the DFT code (256 atoms): 44 s on one H200.", "DD-r²SCAN relaxation and search for lower states, in the DFT code, 2 runs (256 atoms): 54 to 82 s each on one H100.", "r²SCAN relaxation and search for lower states of the perfect supercell, in the DFT code (256 atoms): 160 s on 8 vCPUs (AMD EPYC).", "r²SCAN relaxation and search for lower states, in the DFT code, 2 runs (256 atoms): 326 to 695 s each on 8 vCPUs (AMD EPYC)."]}